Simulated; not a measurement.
{"series": "Wet etching of Si(SiH₃)₃–Br by water", "what_changes": "the number of explicit waters", "about": "These values are gathered from the members' own records, and the series may have further members that aren't given here. A pair of members is compared in the methods that have both. The methods disagree on it if two put it in opposite orders, each by more than any stated margin, and it's otherwise too close to tell if one is within that margin. Signs are counted likewise. A percentage is null where the mean size is within the margin. Agreement between methods doesn't show that they're right.", "quantities": [{"quantity": "the free-energy barrier at 25 °C, in kJ/mol, as the largest rise from the separate reactants, their complex or an intermediate", "methods_and_checks": ["Each cluster is a free molecule, whose name gives the bond that breaks after a dash, or as atoms 1 and 2 of its SMILES, and one step's rate isn't a film's etch rate. The functionals' values are def2-TZVPD single points by PySCF 2.15.1, in SMD water unless another continuum is named, on B3LYP-D4's structures, which a learned potential proposed, and with B3LYP-D4's vibrations. Any CCSD(T) is Psi4 1.11's DLPNO, with MP2's correction to the basis limit and ωB97M-V's solvation. The separate reactants are the cluster alone, and the etchant with its waters, each at 1 mol/L but for water, which is pure. Every method's barrier is along the path whose top is the lowest found by ωB97M-V, though it may start from a minimum beside that path, and every method's highest free energy is on that same path, which needn't be the lowest by the other methods. These calculations missed their check against measurements. ωB97M-V's barriers are 13 kJ/mol (17%) off on average for molecules in water, and order 49 of 53 clearly different pairs rightly, but its differences are about as far off as the measured ones are large. Against films' etch rates it's 27 kJ/mol (30%) off for Si, Ge and their compounds, and 44 (54%) too low for metals' oxides. It orders only 24 of 35 clear pairs of films rightly, and wrongly makes nitride faster than silica in dilute HF, and Ge slower than Si in H₂O₂."], "members": [{"member": "no further water molecules", "note": "Direct. Its record lists a doubt.", "ωB97M-V": 103.3, "PBE0-D3(BJ)": 114.0, "r²SCAN-D4": 110.9, "LC-ωPBE-D3(BJ)": 112.7, "CCSD(T)": 117.4, "ωB97M-V in C-PCM": 93.6}, {"member": "1 further water molecule", "note": "Associative. Its record lists a doubt.", "ωB97M-V": 65.8, "PBE0-D3(BJ)": 70.7, "r²SCAN-D4": 64.3, "LC-ωPBE-D3(BJ)": 71.3, "CCSD(T)": 82.3, "ωB97M-V in C-PCM": 62.5}, {"member": "2 further water molecules", "note": "Associative. Its record lists a doubt.", "ωB97M-V": 25.4, "PBE0-D3(BJ)": 26.9, "r²SCAN-D4": 26.8, "LC-ωPBE-D3(BJ)": 27.2, "ωB97M-V in C-PCM": 30.3}, {"member": "3 further water molecules", "note": "Associative. Its record lists a doubt.", "ωB97M-V": 22.1, "PBE0-D3(BJ)": 26.8, "r²SCAN-D4": 25.9, "LC-ωPBE-D3(BJ)": 24.1, "CCSD(T)": 31.4, "ωB97M-V in C-PCM": 27.6}, {"member": "4 further water molecules", "note": "Associative. Its record lists a doubt.", "ωB97M-V": 32.3, "PBE0-D3(BJ)": 39.7, "r²SCAN-D4": 37.9, "LC-ωPBE-D3(BJ)": 35.8, "ωB97M-V in C-PCM": 43.1}, {"member": "6 further water molecules", "note": "Associative. Its record lists a doubt.", "ωB97M-V": 25.6, "PBE0-D3(BJ)": 27.6, "r²SCAN-D4": 27.3, "LC-ωPBE-D3(BJ)": 26.7, "ωB97M-V in C-PCM": 29.5}], "agreement": {"margin": 4.0, "all methods": {"on_each_member's_sign": {"agree": 6, "disagree": 0}, "on_each_pair's_order": {"agree": 12, "disagree": 0, "too_close_to_tell": 3}}, "PBE0-D3(BJ) against ωB97M-V": {"on_each_member's_sign": {"agree": 6, "disagree": 0}, "on_each_pair's_order": {"agree": 12, "disagree": 0, "too_close_to_tell": 3}, "mean_difference": 5.2, "mean_absolute_difference_as_percent_of_the_mean_size": 11.4, "mean_absolute_difference_in_changes_between_members_as_percent_of_their_mean_size": 11.7}, "r²SCAN-D4 against ωB97M-V": {"on_each_member's_sign": {"agree": 6, "disagree": 0}, "on_each_pair's_order": {"agree": 12, "disagree": 0, "too_close_to_tell": 3}, "mean_difference": 3.1, "mean_absolute_difference_as_percent_of_the_mean_size": 7.9, "mean_absolute_difference_in_changes_between_members_as_percent_of_their_mean_size": 11.3}, "LC-ωPBE-D3(BJ) against ωB97M-V": {"on_each_member's_sign": {"agree": 6, "disagree": 0}, "on_each_pair's_order": {"agree": 12, "disagree": 0, "too_close_to_tell": 3}, "mean_difference": 3.88, "mean_absolute_difference_as_percent_of_the_mean_size": 8.5, "mean_absolute_difference_in_changes_between_members_as_percent_of_their_mean_size": 10.1}, "ωB97M-V in C-PCM against ωB97M-V": {"on_each_member's_sign": {"agree": 6, "disagree": 0}, "on_each_pair's_order": {"agree": 12, "disagree": 0, "too_close_to_tell": 3}, "mean_difference": 2.02, "mean_absolute_difference_as_percent_of_the_mean_size": 13.9, "mean_absolute_difference_in_changes_between_members_as_percent_of_their_mean_size": 24.3}, "CCSD(T) against ωB97M-V": {"on_each_member's_sign": {"agree": 3, "disagree": 0}, "on_each_pair's_order": {"agree": 3, "disagree": 0}, "mean_difference": 13.3, "mean_absolute_difference_as_percent_of_the_mean_size": 20.9, "mean_absolute_difference_in_changes_between_members_as_percent_of_their_mean_size": 8.9}}}, {"quantity": "the path's highest free energy above the separate reactants at 25 °C, in kJ/mol", "methods_and_checks": ["Each cluster is a free molecule, whose name gives the bond that breaks after a dash, or as atoms 1 and 2 of its SMILES, and one step's rate isn't a film's etch rate. The functionals' values are def2-TZVPD single points by PySCF 2.15.1, in SMD water unless another continuum is named, on B3LYP-D4's structures, which a learned potential proposed, and with B3LYP-D4's vibrations. Any CCSD(T) is Psi4 1.11's DLPNO, with MP2's correction to the basis limit and ωB97M-V's solvation. The separate reactants are the cluster alone, and the etchant with its waters, each at 1 mol/L but for water, which is pure. Every method's barrier is along the path whose top is the lowest found by ωB97M-V, though it may start from a minimum beside that path, and every method's highest free energy is on that same path, which needn't be the lowest by the other methods. These calculations missed their check against measurements. ωB97M-V's barriers are 13 kJ/mol (17%) off on average for molecules in water, and order 49 of 53 clearly different pairs rightly, but its differences are about as far off as the measured ones are large. Against films' etch rates it's 27 kJ/mol (30%) off for Si, Ge and their compounds, and 44 (54%) too low for metals' oxides. It orders only 24 of 35 clear pairs of films rightly, and wrongly makes nitride faster than silica in dilute HF, and Ge slower than Si in H₂O₂."], "members": [{"member": "no further water molecules", "ωB97M-V": 103.3, "PBE0-D3(BJ)": 114.0, "r²SCAN-D4": 110.9, "LC-ωPBE-D3(BJ)": 112.7, "CCSD(T)": 117.4, "ωB97M-V in C-PCM": 93.6}, {"member": "1 further water molecule", "ωB97M-V": 65.8, "PBE0-D3(BJ)": 70.7, "r²SCAN-D4": 64.3, "LC-ωPBE-D3(BJ)": 71.3, "CCSD(T)": 82.3, "ωB97M-V in C-PCM": 62.5}, {"member": "2 further water molecules", "ωB97M-V": 25.4, "PBE0-D3(BJ)": 26.9, "r²SCAN-D4": 26.8, "LC-ωPBE-D3(BJ)": 27.2, "ωB97M-V in C-PCM": 30.3}, {"member": "3 further water molecules", "ωB97M-V": 22.1, "PBE0-D3(BJ)": 26.8, "r²SCAN-D4": 25.9, "LC-ωPBE-D3(BJ)": 24.1, "CCSD(T)": 31.4, "ωB97M-V in C-PCM": 27.6}, {"member": "4 further water molecules", "ωB97M-V": 32.3, "PBE0-D3(BJ)": 39.7, "r²SCAN-D4": 37.9, "LC-ωPBE-D3(BJ)": 35.8, "ωB97M-V in C-PCM": 43.1}, {"member": "6 further water molecules", "ωB97M-V": 25.6, "PBE0-D3(BJ)": 27.6, "r²SCAN-D4": 27.3, "LC-ωPBE-D3(BJ)": 26.7, "ωB97M-V in C-PCM": 29.5}], "agreement": {"margin": 4.0, "all methods": {"on_each_member's_sign": {"agree": 6, "disagree": 0}, "on_each_pair's_order": {"agree": 12, "disagree": 0, "too_close_to_tell": 3}}, "PBE0-D3(BJ) against ωB97M-V": {"on_each_member's_sign": {"agree": 6, "disagree": 0}, "on_each_pair's_order": {"agree": 12, "disagree": 0, "too_close_to_tell": 3}, "mean_difference": 5.2, "mean_absolute_difference_as_percent_of_the_mean_size": 11.4, "mean_absolute_difference_in_changes_between_members_as_percent_of_their_mean_size": 11.7}, "r²SCAN-D4 against ωB97M-V": {"on_each_member's_sign": {"agree": 6, "disagree": 0}, "on_each_pair's_order": {"agree": 12, "disagree": 0, "too_close_to_tell": 3}, "mean_difference": 3.1, "mean_absolute_difference_as_percent_of_the_mean_size": 7.9, "mean_absolute_difference_in_changes_between_members_as_percent_of_their_mean_size": 11.3}, "LC-ωPBE-D3(BJ) against ωB97M-V": {"on_each_member's_sign": {"agree": 6, "disagree": 0}, "on_each_pair's_order": {"agree": 12, "disagree": 0, "too_close_to_tell": 3}, "mean_difference": 3.88, "mean_absolute_difference_as_percent_of_the_mean_size": 8.5, "mean_absolute_difference_in_changes_between_members_as_percent_of_their_mean_size": 10.1}, "ωB97M-V in C-PCM against ωB97M-V": {"on_each_member's_sign": {"agree": 6, "disagree": 0}, "on_each_pair's_order": {"agree": 12, "disagree": 0, "too_close_to_tell": 3}, "mean_difference": 2.02, "mean_absolute_difference_as_percent_of_the_mean_size": 13.9, "mean_absolute_difference_in_changes_between_members_as_percent_of_their_mean_size": 24.3}, "CCSD(T) against ωB97M-V": {"on_each_member's_sign": {"agree": 3, "disagree": 0}, "on_each_pair's_order": {"agree": 3, "disagree": 0}, "mean_difference": 13.3, "mean_absolute_difference_as_percent_of_the_mean_size": 20.9, "mean_absolute_difference_in_changes_between_members_as_percent_of_their_mean_size": 8.9}}}]}